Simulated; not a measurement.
{"series": "Wet etching by water, helped by NH₄⁺, with 3 further water molecules: Si–F, with OH or OSiH₃ on the centre", "what_changes": "the number of OSiH₃ groups on the centre", "about": "These values are gathered from the members' own records, and the series may have further members that aren't given here. A pair of members is compared in the methods that have both. The methods disagree on it if two put it in opposite orders, each by more than any stated margin, and it's otherwise too close to tell if one is within that margin. Signs are counted likewise. A percentage is null where the mean size is within the margin. Agreement between methods doesn't show that they're right.", "quantities": [{"quantity": "the free-energy barrier at 25 °C, in kJ/mol, as the largest rise from the separate reactants, their complex or an intermediate", "methods_and_checks": ["Each cluster is a free molecule, whose name gives the bond that breaks after a dash, or as atoms 1 and 2 of its SMILES, and one step's rate isn't a film's etch rate. The functionals' values are def2-TZVPD single points by PySCF 2.15.1, in SMD water unless another continuum is named, on B3LYP-D4's structures, which a learned potential proposed, and with B3LYP-D4's vibrations. Any CCSD(T) is Psi4 1.11's DLPNO, with MP2's correction to the basis limit and ωB97M-V's solvation. The separate reactants are the cluster alone, and the etchant with its waters, each at 1 mol/L but for water, which is pure. Every method's barrier is along the path whose top is the lowest found by ωB97M-V, though it may start from a minimum beside that path, and every method's highest free energy is on that same path, which needn't be the lowest by the other methods. These calculations missed their check against measurements. ωB97M-V's barriers are 13 kJ/mol (17%) off on average for molecules in water, and order 49 of 53 clearly different pairs rightly, but its differences are about as far off as the measured ones are large. Against films' etch rates it's 27 kJ/mol (30%) off for Si, Ge and their compounds, and 44 (54%) too low for metals' oxides. It orders only 24 of 35 clear pairs of films rightly, and wrongly makes nitride faster than silica in dilute HF, and Ge slower than Si in H₂O₂.", "Water's own path also runs in such a bath, so a barrier above water's doesn't mean that this etchant slows the step."], "members": [{"member": "Si(OH)₃–F", "note": "Associative.", "ωB97M-V": 83.8, "PBE0-D3(BJ)": 77.3, "r²SCAN-D4": 65.7, "LC-ωPBE-D3(BJ)": 83.2, "CCSD(T)": 100.2, "ωB97M-V in C-PCM": 91.9}, {"member": "Si(OSiH₃)₃–F", "note": "Associative.", "ωB97M-V": 89.3, "PBE0-D3(BJ)": 88.9, "r²SCAN-D4": 76.2, "LC-ωPBE-D3(BJ)": 89.5, "ωB97M-V in C-PCM": 105.9}], "agreement": {"margin": 4.0, "all methods": {"on_each_member's_sign": {"agree": 2, "disagree": 0}, "on_each_pair's_order": {"agree": 1, "disagree": 0}}, "PBE0-D3(BJ) against ωB97M-V": {"on_each_member's_sign": {"agree": 2, "disagree": 0}, "on_each_pair's_order": {"agree": 1, "disagree": 0}, "mean_difference": -3.45, "mean_absolute_difference_as_percent_of_the_mean_size": 4.0, "mean_absolute_difference_in_changes_between_members_as_percent_of_their_mean_size": 110.9}, "r²SCAN-D4 against ωB97M-V": {"on_each_member's_sign": {"agree": 2, "disagree": 0}, "on_each_pair's_order": {"agree": 1, "disagree": 0}, "mean_difference": -15.6, "mean_absolute_difference_as_percent_of_the_mean_size": 18.0, "mean_absolute_difference_in_changes_between_members_as_percent_of_their_mean_size": 90.9}, "LC-ωPBE-D3(BJ) against ωB97M-V": {"on_each_member's_sign": {"agree": 2, "disagree": 0}, "on_each_pair's_order": {"agree": 1, "disagree": 0}, "mean_difference": -0.2, "mean_absolute_difference_as_percent_of_the_mean_size": 0.5, "mean_absolute_difference_in_changes_between_members_as_percent_of_their_mean_size": 14.5}, "ωB97M-V in C-PCM against ωB97M-V": {"on_each_member's_sign": {"agree": 2, "disagree": 0}, "on_each_pair's_order": {"agree": 1, "disagree": 0}, "mean_difference": 12.4, "mean_absolute_difference_as_percent_of_the_mean_size": 14.3, "mean_absolute_difference_in_changes_between_members_as_percent_of_their_mean_size": 154.5}}}, {"quantity": "the path's highest free energy above the separate reactants at 25 °C, in kJ/mol", "methods_and_checks": ["Each cluster is a free molecule, whose name gives the bond that breaks after a dash, or as atoms 1 and 2 of its SMILES, and one step's rate isn't a film's etch rate. The functionals' values are def2-TZVPD single points by PySCF 2.15.1, in SMD water unless another continuum is named, on B3LYP-D4's structures, which a learned potential proposed, and with B3LYP-D4's vibrations. Any CCSD(T) is Psi4 1.11's DLPNO, with MP2's correction to the basis limit and ωB97M-V's solvation. The separate reactants are the cluster alone, and the etchant with its waters, each at 1 mol/L but for water, which is pure. Every method's barrier is along the path whose top is the lowest found by ωB97M-V, though it may start from a minimum beside that path, and every method's highest free energy is on that same path, which needn't be the lowest by the other methods. These calculations missed their check against measurements. ωB97M-V's barriers are 13 kJ/mol (17%) off on average for molecules in water, and order 49 of 53 clearly different pairs rightly, but its differences are about as far off as the measured ones are large. Against films' etch rates it's 27 kJ/mol (30%) off for Si, Ge and their compounds, and 44 (54%) too low for metals' oxides. It orders only 24 of 35 clear pairs of films rightly, and wrongly makes nitride faster than silica in dilute HF, and Ge slower than Si in H₂O₂.", "Water's own path also runs in such a bath, so a barrier above water's doesn't mean that this etchant slows the step."], "members": [{"member": "Si(OH)₃–F", "ωB97M-V": 83.8, "PBE0-D3(BJ)": 77.3, "r²SCAN-D4": 65.7, "LC-ωPBE-D3(BJ)": 83.2, "CCSD(T)": 100.2, "ωB97M-V in C-PCM": 91.9}, {"member": "Si(OSiH₃)₃–F", "ωB97M-V": 89.3, "PBE0-D3(BJ)": 88.9, "r²SCAN-D4": 76.2, "LC-ωPBE-D3(BJ)": 89.5, "ωB97M-V in C-PCM": 105.9}], "agreement": {"margin": 4.0, "all methods": {"on_each_member's_sign": {"agree": 2, "disagree": 0}, "on_each_pair's_order": {"agree": 1, "disagree": 0}}, "PBE0-D3(BJ) against ωB97M-V": {"on_each_member's_sign": {"agree": 2, "disagree": 0}, "on_each_pair's_order": {"agree": 1, "disagree": 0}, "mean_difference": -3.45, "mean_absolute_difference_as_percent_of_the_mean_size": 4.0, "mean_absolute_difference_in_changes_between_members_as_percent_of_their_mean_size": 110.9}, "r²SCAN-D4 against ωB97M-V": {"on_each_member's_sign": {"agree": 2, "disagree": 0}, "on_each_pair's_order": {"agree": 1, "disagree": 0}, "mean_difference": -15.6, "mean_absolute_difference_as_percent_of_the_mean_size": 18.0, "mean_absolute_difference_in_changes_between_members_as_percent_of_their_mean_size": 90.9}, "LC-ωPBE-D3(BJ) against ωB97M-V": {"on_each_member's_sign": {"agree": 2, "disagree": 0}, "on_each_pair's_order": {"agree": 1, "disagree": 0}, "mean_difference": -0.2, "mean_absolute_difference_as_percent_of_the_mean_size": 0.5, "mean_absolute_difference_in_changes_between_members_as_percent_of_their_mean_size": 14.5}, "ωB97M-V in C-PCM against ωB97M-V": {"on_each_member's_sign": {"agree": 2, "disagree": 0}, "on_each_pair's_order": {"agree": 1, "disagree": 0}, "mean_difference": 12.4, "mean_absolute_difference_as_percent_of_the_mean_size": 14.3, "mean_absolute_difference_in_changes_between_members_as_percent_of_their_mean_size": 154.5}}}]}